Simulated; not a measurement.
{"series": "Adsorption of the compounds MMe3 on TiN(111), with a full layer of O in the places of the next N, and H on one O in three", "what_changes": "the central atom M", "about": "These values are gathered from the members' own records, and the series may have further members that aren't given here. A pair of members is compared in the methods that have both. The methods disagree on it if two put it in opposite orders, each by more than any stated margin, and it's otherwise too close to tell if one is within that margin. Signs are counted likewise. A percentage is null where the mean size is within the margin. Agreement between methods doesn't show that they're right.", "quantities": [{"quantity": "adsorption energy, in eV", "methods_and_checks": ["Plane-wave PAW DFT, with one adsorbate in a periodic slab's cell. A learned potential proposed the poses, r²SCAN+rVV10 relaxed the best, and the other functionals took its lowest structure, which they relaxed again on metals and left as it was elsewhere, so another form may be lower in them. Each value is for the lowest structure found in which the adsorbate stays whole, counted from the clean slab and the free adsorbate, and is negative for binding. A member that reacted in every start, or in effect in its lowest structure, is missing. Reactions weren't searched for and no barrier was calculated, so a member with no remark on a lower product may be only metastable too. Members can also differ in their cell, as each one's coverage shows, and unlike surfaces in their slab's thickness and in how fully they're ended."], "members": [{"member": "AlMe3", "note": "1.1 per nm²; Al bonded to the surface's O at 1.91 Å; counted from the monomer, though its vapour can be largely dimers; its class is unchecked against measurements", "r²SCAN+rVV10": -1.7, "rev-vdW-DF2": -1.46, "vdW-DF2": -1.22}, {"member": "GaMe3", "note": "1.1 per nm²; Ga bonded to the surface's O at 2.12 Å; its class is unchecked against measurements", "r²SCAN+rVV10": -1.16, "rev-vdW-DF2": -0.95, "vdW-DF2": -0.82}, {"member": "InMe3", "note": "1.1 per nm²; In bonded to the surface's O at 2.34 Å; its class is unchecked against measurements", "r²SCAN+rVV10": -1.28, "rev-vdW-DF2": -1.04, "vdW-DF2": -0.93}], "agreement": {"margin": 0.05, "all methods": {"on_each_member's_sign": {"agree": 3, "disagree": 0}, "on_each_pair's_order": {"agree": 3, "disagree": 0}}, "rev-vdW-DF2 against r²SCAN+rVV10": {"on_each_member's_sign": {"agree": 3, "disagree": 0}, "on_each_pair's_order": {"agree": 3, "disagree": 0}, "mean_difference": 0.23, "mean_absolute_difference_as_percent_of_the_mean_size": 16.7, "mean_absolute_difference_in_changes_between_members_as_percent_of_their_mean_size": 5.6}, "vdW-DF2 against r²SCAN+rVV10": {"on_each_member's_sign": {"agree": 3, "disagree": 0}, "on_each_pair's_order": {"agree": 3, "disagree": 0}, "mean_difference": 0.39, "mean_absolute_difference_as_percent_of_the_mean_size": 28.3, "mean_absolute_difference_in_changes_between_members_as_percent_of_their_mean_size": 25.9}}}]}